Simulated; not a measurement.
{"reaction": "MoO2Br2 + Si(NH2)(OSiH3)3 → MoO(NHSi(OSiH3)3)(OH)Br2", "site": "Si(NH2)(OSiH3)3 stands for an amino group on oxide. The surface is silicon oxynitride.", "what": "Addition across Mo=O. It breaks H–N, and makes Mo–N and H–O.", "about": "In area-selective deposition, unwanted growth often starts at a few sites or flaws of the surface that should stay bare. This is one first reaction at such a site, of a precursor, a fragment of one, an inhibitor, a co-reactant or a by-product. The second reactant is a small molecule that stands for one site of a surface, and its other groups only cap the bonds that would go on into the solid. It's free in the gas, so it lacks the solid's stiffness, crowding and neighbouring sites, and a cap that bends round and binds can set a value or a trend. Each molecule is taken as a monomer, though some dimerise, as many of Al's do. The entropies and rates are those of two free molecules, so they don't give a chance of sticking to a surface. The reaction was listed by rule, so the same pair may react faster in another way, and its molecules may never have been made. A complex may be held by a cap, and needn't be the lowest. Formulas show which atoms were joined at the start, and no multiple bonds.", "method": {"program": "PySCF 2.15.1, in Gaussian basis sets with density fitting. Elements beyond Kr have scalar-relativistic core potentials, and lighter ones no relativity.", "search": "The learned potential OrbMol-v2 searched each molecule's shapes, conformers and spins. It sought the path from random guesses with the bonds half made, and by drawing the free molecules together, and followed each saddle down on both sides. Isomers of one complex are taken to interconvert freely.", "structures": "The lowest few forms of each molecule and the lowest path's saddles were relaxed in ωB97X-D3(BJ), in def2-TZVP with def2-SVP on C and H. So were that path's intermediates, and the reactants' complex and the deepest one where the potential binds them by over 34 kJ/mol, in one whole spin. That functional also gave the harmonic vibrations (by finite differences), the dipoles, the Mayer bond orders and the Hirshfeld charges, whose free atoms are spherical, spin-restricted Hartree–Fock ones.", "energies": "Single points on those structures in def2-TZVPD, with no counterpoise correction. ωB97M-V is the main method, and each molecule has the spin that is lowest in it. Open shells are unrestricted, and so is a singlet saddle, pair's complex or molecule with a partly filled d shell, where ωB97X-D3(BJ) finds that lower. Those states were tested for stability only in that functional, from which the others start. The d⁰ molecules of Cr, Ru and Os were tested too, unless a doubt says otherwise, but are taken as open shells only where all four functionals prefer that by 8 kJ/mol or more, since exact exchange favours it. Other singlet molecules are restricted and untested. r²SCAN has no exact exchange, and usually puts barriers too low. Spin–orbit coupling is left out, but for the levels of free O, OH and halogen atoms, which are from separate first-order PBE0 runs in our DFT code.", "thermal_terms": "Ideal gases at 1 bar, of rigid rotors with unscaled harmonic vibrations, each in one conformer. The entropy of modes under about 100 cm⁻¹ is damped by Grimme's formula. All the methods share these terms.", "rates": "Transition-state theory from the free reactants over each saddle, with Eckart's tunnelling. That is in series with their meeting, as hard spheres 5 Å across, and with the products' parting, by detailed balance with such a meeting (or for a single product, with its falling apart at kT/h). They're forward rates, in the limit of high pressure, with any complex in a steady state. An error of 10 kJ/mol changes one eightfold at 300 °C. The shared entropies' error can be tenfold too, and isn't in the spread."}, "known_errors": ["Against measurements on small molecules, ωB97M-V missed three of our five marks. Its reaction enthalpies are off by 7 kJ/mol on average (8%) in 27 cases with no transition metal, which passed, and by 20 (24%) in 14 with one, which missed. Its 16 rates of abstraction are off threefold on average, which passed. Its 12 other rates are off twentyfold, and their changes between like cases by 106%, which missed. The worst are its only two of transition metals: Ti(NMe2)4 with NH3 is ten million times too slow, for no known reason, and Fe(CO)4 with H2, which changes spin, 20,000 times too fast. Its 20 activation energies are off by 7 kJ/mol (42%), which missed. In that order CCSD(T), which lacks that Ti case, is off by 6%, 16%, elevenfold, eightfold and 21%. Four more cases have no calculated rate. Nearly all the rates are of silanes and germanes, and none is of Mo, W, Ru, Rh or Ir, nor of an exchange between centres, a silylation, an addition to an oxo or a transfer of O.", "In 47 random cases with a rate, most of them small, a separate search from other random starts gave one over ten times higher in 1 (2%), by 300,000 times, and over ten times lower in 2.", "DFT refines only the potential's lowest saddle for a stage, unless that fails. ", "No site's model was checked against a measurement on a surface. So a small difference between two sites may be chance."], "molecules": {"MoO2Br2": {"spin": "singlet", "charges_e": ["Mo +0.83"], "dipole_D": 1.25, "symmetry_number": 2}, "Si(NH2)(OSiH3)3": {"spin": "singlet", "reacting_bonds": ["H–N 1.01 Å, order 0.93"], "dipole_D": 1.16, "symmetry_number": 1}, "MoO(NHSi(OSiH3)3)(OH)Br2": {"spin": "singlet", "reacting_bonds": ["Mo–N 1.90 Å, order 1.20", "H–O 0.97 Å, order 0.93"], "charges_e": ["Mo +0.85"], "dipole_D": 3.35, "symmetry_number": 1}}, "the_parted_bond_in_the_product": "H–N 4.08 Å, order 0.00", "reaction_enthalpy_at_298_K_kJ_mol": {"ωB97M-V": -5.7, "PW6B95-D3(BJ)": -16.7, "PBE0-D3(BJ)": -7.7, "r²SCAN-D4": -0.1, "range": "16.6 kJ/mol, of values near zero", "signs": "too near zero to tell"}, "of_which_zero_point_kJ_mol": 5.2, "reaction_entropy_at_298_K_J_mol_K": -223.2, "ωB97M-V_reaction_free_energy_at_1_bar_kJ_mol": {"100 °C": 77.7, "200 °C": 99.8, "300 °C": 121.6, "400 °C": 143.1}, "paths": [{"whole_spin": "singlet", "tries": 200, "path": "The lowest found. A lower one may exist.", "stages": [{"saddle_between": "the reactants' complex and the product, by descents on the potential, whose saddle is like this one", "imaginary_mode_cm-1": "1231i", "enthalpy_over_the_free_reactants_at_298_K_kJ_mol": {"ωB97M-V": 81.7, "PW6B95-D3(BJ)": 69.6, "PBE0-D3(BJ)": 70.6, "r²SCAN-D4": 73.0, "range": "12.1 kJ/mol, 16% of their mean size", "signs": "agree"}, "of_which_zero_point_kJ_mol": -2.6, "entropy_at_298_K_J_mol_K": -233.5, "parting": ["H–N 1.42 Å, order 0.26"], "forming": ["Mo–N 2.19 Å, order 0.69", "H–O 1.12 Å, order 0.61"], "other_bonds_between_the_two": ["Mo–O 2.54 Å, order 0.16"], "charge_on_the_first_reactants_atoms_e": 0.03, "structure_Å": "Mo 0.00 0.00 0.00; Br -1.52 1.50 -1.25; Br -1.42 -0.33 1.91; O -0.30 -1.31 -0.95; O 1.65 -0.37 0.59; N 1.47 1.32 -0.94; H 2.12 0.38 -0.10; H 1.47 1.38 -1.95; Si 1.35 2.77 -0.03; O 0.40 2.21 1.19; Si -0.25 2.88 2.56; H 0.26 4.27 2.63; H -1.73 2.89 2.45; H 0.19 2.11 3.74; O 2.78 3.23 0.57; Si 3.54 4.69 0.70; H 3.95 5.17 -0.64; H 2.62 5.68 1.32; H 4.73 4.50 1.56; O 0.72 4.05 -0.78; Si -0.68 4.91 -0.93; H -0.32 6.35 -0.84; H -1.61 4.56 0.17; H -1.31 4.64 -2.25"}], "lowest_complexes_found": [{"what": "the reactants' complex", "enthalpy_over_the_free_reactants_at_298_K_kJ_mol": {"ωB97M-V": -84.5, "PW6B95-D3(BJ)": -88.8, "PBE0-D3(BJ)": -76.8, "r²SCAN-D4": -64.5, "range": "24.3 kJ/mol, 31% of their mean size", "signs": "agree"}, "entropy_at_298_K_J_mol_K": -241.6, "parting": ["H–N 1.01 Å, order 0.91"], "forming": ["Mo–N 2.36 Å, order 0.41", "H–O 3.40 Å, order 0.00"], "other_bonds_between_the_two": ["Mo–O 2.45 Å, order 0.15"], "charge_on_the_first_reactants_atoms_e": -0.14}]}], "rates": {"°C": [100, 200, 300, 400], "log10_rate_constant_cm3_per_molecule_and_s": {"ωB97M-V": [-29.6, -27.2, -25.6, -24.4], "PW6B95-D3(BJ)": [-27.9, -25.9, -24.5, -23.5], "PBE0-D3(BJ)": [-28.0, -26.0, -24.6, -23.5], "r²SCAN-D4": [-28.4, -26.2, -24.8, -23.7], "range": [1.7, 1.3, 1.1, 0.9]}, "ωB97M-V_log10_chance_per_collision": [-19.9, -17.6, -16.0, -14.8], "ωB97M-V_limited_at_300_°C_by": "a saddle", "ωB97M-V_tunnelling_factor_at_the_highest_saddle": [3.1, 1.9, 1.5, 1.4]}, "doubts": ["Some of these results are doubtful; see the notes after them."], "notes_on_the_results": {"doubts": ["In the product the new group has bent back and binds the metal again (Mo–O 2.49 Å, order 0.16), which lowers its enthalpy and entropy. A surface may not allow that, unless it's by a neighbouring group of the site itself.", "The highest saddle is also held by another of the model's groups (Mo–O 2.54 Å, order 0.16). Unless that is a neighbouring group of the site itself, a surface may not offer it, so the saddle may lie too low."]}, "run_times": ["search over shapes, conformers and spins, with the learned potential OrbMol-v2, 3 runs (5 to 24 atoms): 17 to 128 s each on 4 vCPUs (AMD EPYC, Intel Xeon).", "ωB97X-D3(BJ) relaxations and vibrations, and single points in four functionals, in PySCF (5 atoms): 280 s on 8 vCPUs (AMD EPYC).", "ωB97X-D3(BJ) relaxations and vibrations, and single points in four functionals, in PySCF (19 atoms): 1,183 s on 16 vCPUs (AMD EPYC).", "ωB97X-D3(BJ) relaxations and vibrations, and single points in four functionals, in PySCF (24 atoms): 10,599 s on 32 vCPUs (AMD EPYC).", "search for a reaction's path, with the learned potential OrbMol-v2, 2 runs (24 atoms): 791 to 963 s each on 16 vCPUs (AMD EPYC).", "ωB97X-D3(BJ) saddle search and vibrations, and single points in four functionals, in PySCF (24 atoms): 5,118 s on 32 vCPUs (AMD EPYC).", "ωB97X-D3(BJ) relaxation of a complex, its vibrations, and single points in four functionals, in PySCF (24 atoms): 6,186 s on 32 vCPUs (Intel Xeon)."]}